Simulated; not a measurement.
{"formula": "GaAl4P5", "space_group": "Imm2", "property": "orbital make-up of the electronic states", "method": {"name": "r²SCAN, with Löwdin's projections of the states", "program": "our DFT code", "known_error": "In our tests on 61 crystals, our DFT code and VASP agreed within 0.05 eV on a centre and 1 point on a share nine times in ten, but another choice of orbitals often changes a share by 10 to 60% of itself, and typically moves a centre by 0.1 eV, or by 0.3 for an early metal's d and 0.7 for a metal's p."}, "notes": ["Our DFT code projects the states on free atoms' orbitals, made orthogonal by Löwdin's method, and our own script averages over energy, so counts and shares are approximate.", "A shell's centre is the mean energy of the middle 80% of its filled states, over all its element's atoms, and its marks are the means around their 10% and 90% points. Its count includes its share of the bonds, so a formally empty shell has one too.", "Energies are from the valence-band top, and states are counted down to −17 eV. A shell may have gaps between its marks, so its centre is a mean and needn't be a level. Weight in a distant band can pull a mark far out, and the centre too.", "The shares of the highest filled and the lowest empty state are means over any states that are degenerate with them. Those within 0.3 eV can differ, since a flatter band nearby can outweigh that state.", "The rest of the states lies in shells that aren't named, such as most elements' outer s, or in no orbital, as between the atoms.", "The remaining notes are on the crystal's structure and ground state.", "The gap in r²SCAN is typically 20 to 30% too narrow, by our tests."], "structure": {"cell": {"a": 3.873, "b": 19.354, "c": 5.471}, "sites": [["Ga", "2a", 0, 0, 0], ["Al", "4d", 0, 0.1998, 0.0002], ["Al", "4d", 0, 0.4002, 0], ["P", "2b", 0, 0.5, 0.7497], ["P", "4d", 0, 0.0999, 0.7497], ["P", "4d", 0, 0.3, 0.7502]], "relaxed_in": "r²SCAN", "starting_structure": "a guess, made by putting other elements into another crystal's structure, and relaxing or resizing it with learned potentials"}, "values": {"filled_shells": {"Ga 4s": {"electrons_per_atom": 1.0, "centre_eV": -6.82, "lower_mark_eV": -11.3, "upper_mark_eV": -3.6}, "Ga 4p": {"electrons_per_atom": 1.8, "centre_eV": null, "lower_mark_eV": null, "upper_mark_eV": -1.1}, "Al 3p": {"electrons_per_atom": 1.7, "centre_eV": null, "lower_mark_eV": null, "upper_mark_eV": -1.2}, "P 3p": {"electrons_per_atom": 3.9, "centre_eV": -2.55, "lower_mark_eV": -5.3, "upper_mark_eV": -0.8}}, "shares_within_0.3_eV_of_the_valence_band_top_percent": {"P 3p": 86, "Al 3p": 8, "Ga 4p": 4, "the rest": 3}, "shares_within_0.3_eV_of_the_conduction_band_bottom_percent": {"Al 3p": 49, "Ga 4p": 10, "P 3p": 3, "Ga 4s": 1, "the rest": 37}, "shares_of_the_highest_filled_state_percent": {"P 3p": 89, "Al 3p": 4, "Ga 4p": 4, "the rest": 3}, "shares_of_the_lowest_empty_state_percent": {"Al 3p": 53, "Ga 4p": 10, "the rest": 37}}, "ground_state": {"method": "r²SCAN", "program": "our DFT code", "energy_above_hull_meV_per_atom": 2, "magnetic_order": "none"}, "notes_on_the_results": {"notes": ["Part of Ga 4p lies far down, among the s bands, which pull its lower mark down to −10.4 eV, and can pull its centre too, which comes out at −4.28 eV, so neither is given as a value.", "Part of Al 3p lies far down, among the s bands, which pull its lower mark down to −10.5 eV, and can pull its centre too, which comes out at −4.48 eV, so neither is given as a value."]}, "run_times": {"this_property": ["Our DFT code, r²SCAN single point with density of states (10 atoms, 7×7×7 k-mesh, 15×15×15 k-mesh for the density of states): 39 s on 16 vCPUs (AMD EPYC)."]}}